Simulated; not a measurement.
{"series": "Sb clusters on bare θ-TaN(0001), ending in Ta", "what_changes": "the number of atoms", "about": "These values are gathered from the members' own records, and the series may have further members that aren't given here. A pair of members is compared in the methods that have both. The methods disagree on it if two put it in opposite orders, each by more than any stated margin, and it's otherwise too close to tell if one is within that margin. Signs are counted likewise. A percentage is null where the mean size is within the margin. Agreement between methods doesn't show that they're right.", "quantities": [{"quantity": "binding of the last atom, against a lone adatom, in eV", "methods_and_checks": ["Slab DFT in our DFT code, on the lowest flat and heaped clusters that a search with learned potentials and DFT found. Each semilocal method relaxed those, and any hybrid's or VASP's values are single points. A positive binding is a gain. One that breaks or much stretches a bond of the slab counts as reacted, and is used only where no other was found, or where most clusters react. A cluster is heaped if an atom sits on top of others, or stands over 1.2 Å above one and clearly further from the slab, so an upright one counts. Any other is called flat, and can be tilted, puckered or even three-dimensional. Either may be a saddle. This method missed our own marks against measurements. In r²SCAN+rVV10, dimers' binding on metals had a median error of 47% (0.09 eV; always guessing the measured median gives 34%), too strong in 6 of 14, with the right sign in 10 of 11 changes over 0.1 eV. Lone atoms' binding, nearly all on metals, had a median error of 26% (0.53 eV; always guessing the measured median gives 15%), too strong in 21 of 26, with the right sign in 48 of 62 changes over 0.1 eV. Whether the flat cluster of six is the lower gave the observed wetting in 50 of 59 pairs, and wrongly said 'wets' in 9 and 'does not wet' in 0, while guessing that metals alone are wetted gets 50. No nitride, silica or passivated face was among these. The search can miss a form's lowest cluster, and the slab, its mesh or a sheet's cell can be too small. A search of twice the effort from another seed, on 25 random pairs whose surface mostly stays intact, ended over 0.1 eV lower for 8 of 129 structures and as much higher for 1 (by at most 1.2 eV, or 11% of that one's binding against free atoms). It found 6 forms that the first hadn't, and missed 3. With a denser mesh (and a metal one layer thicker) or a wider sheet, the binding per atom of 12 clusters of four against free atoms moved by at most 0.09 eV (2%). Heaped less flat moved by at most 0.11 eV (10% of its mean size), but for one case whose new search missed the lowest heap, by 2.0 eV."], "members": [{"member": "2 atoms", "note": "Its own record lists doubts.", "PBEsol": -0.38}, {"member": "3 atoms", "note": "Its own record lists doubts.", "PBEsol": 0.03}, {"member": "4 atoms", "note": "Its own record lists doubts.", "PBEsol": -0.09, "RPBE": -0.21}]}]}